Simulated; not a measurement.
{"material": "Pnma MoO₃(100) on Fd-3m ZnGa₂O₄(100)", "family": "junctions of semiconductors and insulators", "design": {"substrate": "ZnGa2O4", "film": "MoO3", "fit": 1}, "method": "One abrupt interface between two stoichiometric slabs in vacuum, at 0 K, with the film strained to the substrate. Indices are on the axes of each space group's standard setting. Each crystal was relaxed beforehand in r²SCAN+rVV10 in VASP. The learned potential PET-MAD ranked its faces and endings, and with D3 chose the arrangement, and but for magnetic metals and some other magnets set the film's thinning and inner displacements and each slab's far face, which DFT holds as they are. r²SCAN+rVV10 in our DFT code (PAW, 480 eV, dipole correction) relaxed up to 6 Å on each side of the interface, and the same atoms of each slab alone, for up to three pairs of endings. The values are those of the pair with the highest work of separation less the cost of its two cuts, which is the potential's less what the bare slabs gain in DFT. Band edges are those of the unstrained bulk crystals in HSE06, plus any spin–orbit shift from r²SCAN in VASP, lined up by the atoms' potentials in each slab's middle, and followed to the interface along any field there.", "check_against_measurements": {"summary": "The valence offsets were compared with published measurements on 103 pairs, whatever face was measured, and the conduction offsets on 40, many of them derived from measured gaps. They were 0.91 and 0.93 eV off (root mean square). Half of the valence offsets were within 0.38 eV, but 19 missed by over 1 eV, and the worst by 3.9 eV. Sorted afterwards, those with a face that is said to be made neutral by a partly filled plane, or with a warning of a field, did no better than predicting no change, and those with a gap of over 6 eV were about 1.2 eV off. The work and the dipole are unchecked. About a fifth of the library was added after this comparison: most of its magnets, ordered alloys and semimetals, every crystal of over 24 atoms, and those with Pr, Nd or a noble gas.", "properties": {"valence offset": {"bar": "missed, with a mean error in a change of 0.92 eV, against a bar of 0.35 and 1.76 for predicting no change", "least_change_taken_as_resolved": "0.95 eV"}, "conduction offset": {"bar": "missed, with a mean error in a change of 0.70 eV, against a bar of 0.35 and 1.42 for predicting no change", "least_change_taken_as_resolved": "0.95 eV"}}}, "known_limit": "Our DFT code often warns that a k-mesh, which is shifted off Γ, lacks the crystal's symmetry. For 107 bulk crystals with that warning, the HSE06 gaps were within 0.1 eV of VASP's. Its effect on the slabs is untested.", "warnings": ["Nothing tests how far the two crystals would react in time, or whether this interface could be grown. Other faces, endings or oxygen contents can give very different values."], "caution": "Some of these results are doubtful; see the notes after them.", "substrate": {"formula": "ZnGa2O4", "space_group": "Fd-3m", "lattice_lengths_A": [8.322, 8.322, 8.322], "face": "(100)", "cells_in_the_ending": 1, "outer_planes_before_relaxing": "GaO₂, Zn at 1.1 Å, Ga₂O₄ at 2.2 Å (the cut goes through a plane of Ga₂O₄, and leaves it partly filled, with GaO₂)", "on_the_relaxed_bare_face": "each element's outermost atom lies at a depth of 0.0 Å for O, 0.5 Å for Ga and 1.1 Å for Zn", "hse06_gap_eV": 4.42, "r2scan_rvv10_gap_without_spin_orbit_coupling_eV": 3.2, "spin_orbit_coupling_included": true, "bare_ionisation_energy_eV": 9.53, "bare_electron_affinity_eV": 5.11}, "film": {"formula": "MoO3", "space_group": "Pnma", "lattice_lengths_A": [13.616, 3.687, 3.901], "face": "(100)", "cells_in_the_ending": 1, "outer_planes_before_relaxing": "O, MoO at 1.8 Å, O at 2.2 Å", "on_the_relaxed_bare_face": "each element's outermost atom lies at a depth of 0.0 Å for O and 1.7 Å for Mo", "note": "The lattice lengths are the unstrained crystal's, and the bare levels the strained film's.", "hse06_gap_eV": 3.2, "r2scan_rvv10_gap_without_spin_orbit_coupling_eV": 2.25, "spin_orbit_coupling_included": true, "bare_ionisation_energy_eV": 9.47, "bare_electron_affinity_eV": 6.26}, "fit": "5 cells of MoO₃(100) on 2 of ZnGa₂O₄(100), with [012] along [001], in 69.3 Å² and 246 atoms; the film is strained by +0.9% and −4.6% in the plane and +1.8% along its normal", "values": {"valence_offset_eV": -0.16, "conduction_offset_eV": -1.38, "work_of_separation_J_per_m2": 0.81, "shortest_distance_across_A": 1.9, "interface_dipole_eV": -0.23, "alignment": "staggered (type II), with the lower conduction edge in MoO₃ and the higher valence edge in ZnGa₂O₄"}, "standard_errors": {}, "definitions": {"valence_offset_eV": "The film's valence edge less the substrate's.", "conduction_offset_eV": "The film's conduction edge less the substrate's.", "work_of_separation_J_per_m2": "The energy to part the interface into two relaxed slabs, with the film still strained.", "shortest_distance_across_A": "The shortest distance between an atom of the substrate and one of the film.", "interface_dipole_eV": "How far joining raises the film's levels against the substrate's, from where a common vacuum level puts them."}, "search": ["the learned potential PET-MAD, with D3's dispersion, relaxed 96 placings of 2 pairs of endings, and has a work of separation of 0.57 J/m² for this one", "ZnGa₂O₄ ends, before relaxing and in one cell of its face, in GaO₂, Zn at 1.1 Å, Ga₂O₄ at 2.2 Å (the cut goes through a plane of Ga₂O₄, and leaves it partly filled, with GaO₂)", "MoO₃ ends, before relaxing and in one cell of its face, in O, MoO at 1.8 Å, O at 2.2 Å"], "other_endings": ["in the same DFT with ZnGa₂O₄ ending in another arrangement of the same planes, which ranks 0.63 J/m² behind: valence offset −0.66 eV, conduction offset −1.88 eV, dipole −0.26 eV and work of separation 0.20 J/m², with a bare ionisation energy of 9.06 eV for ZnGa₂O₄ and O–Ga nearest across (its joined cell's furthest atom, of O, moved 0.70 Å)"], "bonding": "shortest distance across 1.90 Å (Mo–O, the film's atom first); contacts within 1.17 times their covalent radii and 0.7 Å of both atoms' shortest: Mo–O 4.3 per nm² at 1.90–2.18 Å, O–Ga 5.8 per nm² at 1.91–2.02 Å, O–Zn 1.4 per nm² at 2.19 Å", "structure": {"cell_A": [[5.885, 5.885, 0.0], [-5.885, 5.885, 0.0], [0.0, 0.0, 53.76]], "symbols": "O O Ga Zn O O Ga Ga O O Zn O O Ga Ga O O Zn O O Ga Ga O O Zn O O Ga Ga O O Zn O O Ga Ga O O Zn O O Ga Ga O O Zn O O Ga Ga O O Zn O O Ga Ga O O Zn Ga O O O O Ga Zn O O Ga Ga O O Zn O O Ga Ga O O Zn O O Ga Ga O O Zn O O Ga Ga O O Zn O O Ga Ga O O Zn O O Ga Ga O O Zn O O Ga Ga O O Zn O O Ga Ga O O Zn Ga O O O Mo O O O O Mo O O Mo O O O O Mo O O Mo O O O O Mo O O Mo O O O O Mo O O Mo O O O O Mo O O Mo O O O O Mo O O Mo O O O O Mo O O Mo O O O O Mo O O Mo O O O O Mo O O Mo O O O O Mo O O Mo O O O O Mo O O Mo O O O O Mo O O Mo O O O O Mo O O Mo O O O O Mo O O Mo O O O O Mo O", "substrate_atoms": 126, "positions_from_the_learned_potential_A": [[-1.66, 9.76, 6.94], [1.43, 2.68, 6.92], [-0.04, 3.44, 7.28], [2.92, 3.0, 7.97], [-0.06, 1.24, 9.08], [0.06, 4.54, 9.03], [-1.45, 5.83, 9.22], [-4.46, 5.94, 9.28], [2.9, 4.62, 9.28], [-2.94, 7.19, 9.2], [0.01, 2.87, 10.2], [-4.28, 5.91, 11.21], [-1.61, 5.87, 11.18], [-2.92, 7.37, 11.24], [2.93, 4.42, 11.26], [-1.61, 8.83, 11.33], [1.61, 2.94, 11.33], [5.87, 5.89, 12.32], [2.94, 4.28, 13.23], [-2.94, 7.49, 13.23], [1.47, 2.94, 13.33], [-1.47, 8.83, 13.33], [0.0, 1.61, 13.42], [-0.0, 4.28, 13.42], [-2.94, 5.88, 14.37], [-1.34, 8.83, 15.31], [1.34, 2.94, 15.31], [-0.0, 4.41, 15.41], [0.0, 1.47, 15.41], [-4.55, 5.88, 15.5], [-1.34, 5.88, 15.5], [-2.94, 8.83, 16.45], [-0.0, 1.34, 17.39], [-0.0, 4.55, 17.39], [-1.47, 5.88, 17.49], [-4.41, 5.88, 17.49], [2.94, 4.55, 17.58], [-2.94, 7.22, 17.58], [0.0, 2.94, 18.53], [-4.28, 5.88, 19.47], [-1.61, 5.88, 19.47], [-2.94, 7.36, 19.57], [2.94, 4.41, 19.57], [-1.61, 8.83, 19.66], [1.61, 2.94, 19.66], [0.0, 11.72, 20.62], [2.96, 4.28, 21.55], [-2.98, 7.47, 21.53], [1.51, 2.96, 21.65], [-1.46, 8.79, 21.61], [0.05, 1.61, 21.67], [0.03, 4.25, 21.74], [-2.88, 5.89, 22.72], [-1.39, 8.6, 23.5], [1.37, 2.95, 23.77], [0.01, 4.46, 23.71], [0.01, 1.47, 23.57], [-4.59, 5.95, 23.94], [-1.28, 5.83, 23.77], [-2.82, 8.94, 24.91], [4.29, 5.86, 25.73], [-1.15, 10.01, 25.52], [-2.97, 7.46, 26.27], [-1.66, 3.88, 6.94], [1.43, 8.56, 6.92], [-0.04, 9.32, 7.28], [-2.96, 3.0, 7.97], [-0.06, 7.12, 9.08], [0.06, 10.43, 9.03], [4.43, 5.83, 9.22], [1.42, 5.94, 9.28], [-2.99, 4.62, 9.28], [2.95, 7.19, 9.2], [0.01, 8.76, 10.2], [1.61, 5.91, 11.21], [4.27, 5.87, 11.18], [2.96, 7.37, 11.24], [-2.96, 4.42, 11.26], [-1.61, 2.95, 11.33], [1.61, 8.82, 11.33], [-0.01, 5.89, 12.32], [-2.94, 4.28, 13.23], [2.94, 7.49, 13.23], [1.47, 8.83, 13.33], [-1.47, 2.94, 13.33], [-0.0, 7.49, 13.42], [-0.0, 10.16, 13.42], [2.94, 5.88, 14.37], [-1.34, 2.94, 15.31], [1.34, 8.83, 15.31], [-0.0, 10.3, 15.41], [0.0, 7.36, 15.41], [1.34, 5.88, 15.5], [4.55, 5.88, 15.5], [2.94, 8.83, 16.45], [0.0, 7.22, 17.39], [-0.0, 10.43, 17.39], [4.41, 5.88, 17.49], [1.47, 5.88, 17.49], [-2.94, 4.55, 17.58], [2.94, 7.22, 17.58], [0.0, 8.83, 18.53], [1.61, 5.88, 19.47], [4.28, 5.88, 19.47], [2.94, 7.36, 19.57], [-2.94, 4.41, 19.57], [-1.61, 2.94, 19.66], [1.61, 8.83, 19.66], [0.01, 5.85, 20.6], [-2.94, 4.27, 21.56], [2.96, 7.52, 21.56], [1.47, 8.85, 21.7], [-1.46, 2.96, 21.65], [0.05, 7.48, 21.65], [-0.02, 10.16, 21.81], [2.88, 5.91, 22.72], [-1.27, 2.95, 23.65], [1.27, 8.79, 23.73], [-0.18, 10.14, 23.85], [0.01, 7.22, 23.6], [1.3, 5.85, 23.82], [4.61, 5.97, 23.76], [-2.91, 2.93, 24.98], [-3.86, 5.94, 25.63], [-2.98, 4.5, 26.05], [3.55, 7.4, 26.12], [-2.88, 8.88, 46.84], [2.95, 2.97, 45.18], [1.3, 2.36, 44.85], [-2.18, 7.1, 44.66], [-0.45, 1.8, 42.7], [-3.92, 6.52, 42.53], [-5.58, 5.98, 42.2], [-5.63, 5.96, 40.53], [1.43, 2.43, 39.89], [1.48, 2.45, 38.22], [-0.41, 1.84, 37.89], [-4.0, 6.52, 37.71], [1.3, 2.39, 35.77], [-2.28, 7.06, 35.59], [-4.18, 6.48, 35.26], [-4.14, 6.49, 33.59], [2.93, 2.96, 32.97], [2.9, 2.9, 31.3], [1.18, 2.46, 30.95], [-2.31, 7.18, 30.88], [-0.53, 1.91, 28.71], [-4.01, 6.58, 28.6], [-5.58, 6.0, 28.44], [-5.57, 6.15, 26.58], [-0.53, 1.82, 46.84], [-0.58, 1.79, 45.18], [3.66, 7.06, 44.85], [-5.71, 5.93, 44.66], [1.91, 6.51, 42.7], [4.32, 5.34, 42.53], [2.66, 4.8, 42.2], [2.6, 4.79, 40.53], [3.78, 7.14, 39.89], [3.83, 7.16, 38.22], [1.94, 6.55, 37.89], [4.24, 5.34, 37.71], [3.65, 7.1, 35.77], [-5.81, 5.89, 35.59], [4.06, 5.3, 35.26], [4.1, 5.32, 33.59], [-0.6, 1.78, 32.97], [-0.69, 1.85, 31.31], [3.5, 7.25, 30.98], [0.02, 0.19, 30.55], [1.75, 6.69, 28.75], [4.11, 5.48, 28.25], [2.52, 4.67, 28.16], [2.29, 4.49, 26.45], [1.82, 6.52, 46.84], [1.77, 6.5, 45.18], [0.12, 5.89, 44.85], [2.53, 4.75, 44.66], [-1.62, 5.33, 42.7], [0.79, 4.17, 42.53], [-0.87, 3.62, 42.2], [-0.93, 3.61, 40.53], [0.25, 5.96, 39.89], [0.3, 5.98, 38.22], [-1.59, 5.37, 37.89], [0.71, 4.17, 37.71], [0.12, 5.92, 35.77], [2.42, 4.71, 35.59], [0.53, 4.12, 35.26], [0.57, 4.14, 33.59], [1.75, 6.49, 32.97], [1.68, 6.45, 31.3], [-0.03, 6.05, 30.94], [2.37, 4.84, 30.81], [-1.73, 5.41, 28.7], [0.58, 4.37, 28.64], [-0.88, 3.54, 27.99], [-0.43, 3.49, 26.37], [-1.71, 5.35, 46.84], [-1.76, 5.32, 45.18], [-3.41, 4.71, 44.85], [-1.0, 3.57, 44.66], [0.73, 10.04, 42.7], [-2.74, 2.99, 42.53], [1.48, 8.33, 42.2], [1.43, 8.32, 40.53], [-3.28, 4.78, 39.89], [-3.23, 4.8, 38.22], [0.77, 10.08, 37.89], [-2.82, 2.99, 37.71], [-3.41, 4.75, 35.77], [-1.11, 3.53, 35.59], [2.88, 8.83, 35.26], [-2.96, 2.96, 33.59], [-1.78, 5.31, 32.97], [-1.84, 5.32, 31.29], [-3.57, 4.92, 30.93], [-1.16, 3.65, 30.84], [0.64, 10.12, 28.72], [-2.78, 3.17, 28.45], [1.5, 8.36, 28.14], [1.18, 8.29, 26.5], [0.65, 10.05, 46.84], [0.6, 10.03, 45.18], [-1.05, 9.42, 44.85], [1.35, 8.28, 44.66], [-2.8, 8.86, 42.7], [-0.39, 7.7, 42.53], [-2.05, 7.15, 42.2], [-2.1, 7.14, 40.53], [-0.93, 9.49, 39.89], [-0.88, 9.51, 38.22], [-2.76, 8.91, 37.89], [-0.47, 7.7, 37.71], [-1.06, 9.46, 35.77], [1.25, 8.24, 35.59], [-0.65, 7.65, 35.26], [-0.61, 7.67, 33.59], [0.57, 10.02, 32.97], [0.53, 10.01, 31.31], [-1.2, 9.62, 30.96], [1.21, 8.4, 30.81], [2.93, 3.1, 28.73], [-0.61, 8.01, 28.47], [-1.67, 6.89, 27.61], [-0.57, 6.36, 26.42]], "relaxed_positions_A": [[-1.66, 9.76, 6.94], [1.43, 2.68, 6.92], [-0.04, 3.44, 7.28], [2.92, 3.0, 7.97], [-0.06, 1.24, 9.08], [0.06, 4.54, 9.03], [-1.45, 5.83, 9.22], [-4.46, 5.94, 9.28], [2.9, 4.62, 9.28], [-2.94, 7.19, 9.2], [0.01, 2.87, 10.2], [-4.28, 5.91, 11.21], [-1.61, 5.87, 11.18], [-2.92, 7.37, 11.24], [2.93, 4.42, 11.26], [-1.61, 8.83, 11.33], [1.61, 2.94, 11.33], [5.87, 5.89, 12.32], [2.94, 4.28, 13.23], [-2.94, 7.49, 13.23], [1.47, 2.94, 13.33], [-1.47, 8.83, 13.33], [0.0, 1.61, 13.42], [0.0, 4.28, 13.42], [-2.94, 5.88, 14.37], [-1.34, 8.83, 15.31], [1.34, 2.94, 15.31], [0.0, 4.41, 15.41], [0.0, 1.47, 15.41], [-4.55, 5.88, 15.5], [-1.34, 5.88, 15.5], [-2.94, 8.83, 16.45], [0.0, 1.34, 17.39], [0.0, 4.55, 17.39], [-1.47, 5.88, 17.49], [-4.41, 5.88, 17.49], [2.94, 4.55, 17.58], [-2.94, 7.22, 17.58], [0.0, 2.94, 18.53], [-4.28, 5.88, 19.47], [-1.61, 5.88, 19.47], [-2.94, 7.36, 19.57], [2.94, 4.41, 19.57], [-1.61, 8.83, 19.66], [1.61, 2.94, 19.66], [0.0, 11.7, 20.61], [2.97, 4.28, 21.57], [-2.97, 7.48, 21.52], [1.5, 2.96, 21.65], [-1.46, 8.79, 21.63], [0.05, 1.57, 21.68], [0.02, 4.23, 21.71], [-2.9, 5.88, 22.63], [-1.4, 8.63, 23.54], [1.35, 2.89, 23.71], [-0.03, 4.42, 23.74], [0.02, 1.45, 23.57], [-4.56, 5.83, 23.93], [-1.34, 5.8, 23.71], [-2.86, 9.09, 24.86], [4.5, 5.94, 25.96], [-1.13, 10.03, 25.57], [-2.94, 7.45, 26.08], [-1.66, 3.88, 6.94], [1.43, 8.56, 6.92], [-0.04, 9.32, 7.28], [-2.96, 3.0, 7.97], [-0.06, 7.12, 9.08], [0.06, 10.43, 9.03], [4.43, 5.83, 9.22], [1.42, 5.94, 9.28], [-2.99, 4.62, 9.28], [2.95, 7.19, 9.2], [0.01, 8.76, 10.2], [1.61, 5.91, 11.21], [4.27, 5.87, 11.18], [2.96, 7.37, 11.24], [-2.96, 4.42, 11.26], [-1.61, 2.95, 11.33], [1.61, 8.82, 11.33], [-0.01, 5.89, 12.32], [-2.94, 4.28, 13.23], [2.94, 7.49, 13.23], [1.47, 8.83, 13.33], [-1.47, 2.94, 13.33], [0.0, 7.49, 13.42], [0.0, 10.16, 13.42], [2.94, 5.88, 14.37], [-1.34, 2.94, 15.31], [1.34, 8.83, 15.31], [0.0, 10.3, 15.41], [0.0, 7.36, 15.41], [1.34, 5.88, 15.5], [4.55, 5.88, 15.5], [2.94, 8.83, 16.45], [0.0, 7.22, 17.39], [0.0, 10.43, 17.39], [4.41, 5.88, 17.49], [1.47, 5.88, 17.49], [-2.94, 4.55, 17.58], [2.94, 7.22, 17.58], [0.0, 8.83, 18.53], [1.61, 5.88, 19.47], [4.28, 5.88, 19.47], [2.94, 7.36, 19.57], [-2.94, 4.41, 19.57], [-1.61, 2.94, 19.66], [1.61, 8.83, 19.66], [0.01, 5.85, 20.61], [-2.97, 4.26, 21.55], [2.95, 7.49, 21.56], [1.46, 8.82, 21.69], [-1.47, 2.94, 21.62], [0.03, 7.49, 21.69], [-0.02, 10.16, 21.85], [2.89, 5.9, 22.73], [-1.32, 2.9, 23.56], [1.27, 8.76, 23.74], [-0.19, 10.15, 23.88], [-0.04, 7.18, 23.68], [1.28, 5.82, 23.77], [4.58, 6.03, 23.92], [-2.92, 2.84, 24.77], [-3.75, 5.81, 25.59], [-2.7, 4.4, 25.97], [4.16, 7.79, 26.16], [-3.01, 9.04, 46.62], [2.83, 3.13, 44.96], [1.18, 2.52, 44.63], [-2.31, 7.27, 44.44], [-0.57, 1.96, 42.48], [-4.04, 6.68, 42.31], [-5.71, 6.14, 41.98], [-5.76, 6.12, 40.31], [1.3, 2.59, 39.67], [1.35, 2.61, 38.0], [-0.54, 2.0, 37.67], [-4.12, 6.68, 37.49], [1.17, 2.55, 35.55], [-2.41, 7.22, 35.37], [-4.3, 6.64, 35.04], [-4.26, 6.65, 33.37], [2.8, 3.12, 32.75], [2.76, 3.04, 31.07], [1.08, 2.52, 30.75], [-2.34, 7.3, 30.7], [-0.52, 1.87, 28.48], [-3.83, 6.73, 28.55], [-5.44, 6.25, 28.44], [-5.37, 6.07, 26.55], [-0.65, 1.98, 46.62], [-0.7, 1.95, 44.96], [3.53, 7.22, 44.63], [-5.84, 6.09, 44.44], [1.78, 6.67, 42.48], [4.2, 5.51, 42.31], [2.53, 4.96, 41.98], [2.48, 4.95, 40.31], [3.66, 7.3, 39.67], [3.71, 7.32, 38.0], [1.82, 6.71, 37.67], [4.12, 5.5, 37.49], [3.53, 7.26, 35.55], [-5.94, 6.05, 35.37], [3.94, 5.46, 35.04], [3.98, 5.48, 33.37], [-0.73, 1.94, 32.75], [-0.82, 2.01, 31.08], [3.44, 7.25, 30.72], [-0.01, 0.22, 30.45], [1.64, 6.65, 28.62], [4.08, 5.56, 27.89], [2.39, 4.86, 28.03], [2.22, 4.62, 26.32], [1.7, 6.68, 46.62], [1.65, 6.66, 44.96], [-0.0, 6.05, 44.63], [2.4, 4.91, 44.44], [-1.75, 5.49, 42.48], [0.67, 4.33, 42.31], [-1.0, 3.78, 41.98], [-1.05, 3.77, 40.31], [0.13, 6.12, 39.67], [0.18, 6.14, 38.0], [-1.71, 5.54, 37.67], [0.59, 4.33, 37.49], [-0.0, 6.09, 35.55], [2.3, 4.87, 35.37], [0.4, 4.28, 35.04], [0.44, 4.3, 33.37], [1.63, 6.65, 32.75], [1.58, 6.57, 31.08], [-0.11, 6.1, 30.69], [2.3, 4.94, 30.6], [-1.58, 5.45, 27.97], [0.35, 4.08, 28.12], [-1.05, 3.59, 27.15], [-0.19, 3.98, 25.71], [-1.83, 5.51, 46.62], [-1.88, 5.48, 44.96], [-3.53, 4.87, 44.63], [-1.13, 3.73, 44.44], [0.61, 10.2, 42.48], [-2.86, 3.15, 42.31], [1.36, 8.49, 41.98], [1.3, 8.48, 40.31], [-3.41, 4.94, 39.67], [-3.35, 4.96, 38.0], [0.64, 10.24, 37.67], [-2.95, 3.15, 37.49], [-3.54, 4.91, 35.55], [-1.23, 3.69, 35.37], [2.76, 8.99, 35.04], [-3.09, 3.12, 33.37], [-1.91, 5.47, 32.75], [-1.95, 5.48, 31.1], [-3.6, 4.93, 30.75], [-1.19, 3.76, 30.69], [0.66, 10.21, 28.75], [-2.73, 3.17, 28.41], [1.48, 8.54, 28.25], [1.37, 8.56, 26.57], [0.52, 10.22, 46.62], [0.47, 10.19, 44.96], [-1.18, 9.58, 44.63], [1.23, 8.44, 44.44], [-2.92, 9.02, 42.48], [-0.51, 7.86, 42.31], [-2.18, 7.32, 41.98], [-2.23, 7.3, 40.31], [-1.05, 9.65, 39.67], [-1.0, 9.67, 38.0], [-2.89, 9.07, 37.67], [-0.59, 7.86, 37.49], [-1.18, 9.62, 35.55], [1.12, 8.4, 35.37], [-0.77, 7.81, 35.04], [-0.73, 7.83, 33.37], [0.45, 10.18, 32.75], [0.4, 10.13, 31.07], [-1.28, 9.67, 30.76], [1.17, 8.46, 30.55], [2.78, 3.33, 28.74], [-0.68, 8.11, 28.27], [-1.42, 7.02, 27.14], [-0.26, 6.83, 25.91]], "largest_force_eV_per_A": 0.069}, "notes_on_the_results": {"warnings": ["The slab of ZnGa₂O₄ carries a field, by which its levels are put 0.17 eV higher at the interface than in its middle. The values are less sure for that.", "ZnGa₂O₄'s bare levels, and so the dipole, are those of its partly filled plane, and may be far from a real surface's. So may the line-up, where the crystals hardly bond.", "The joined cell has rearranged, moving an atom of Ga in ZnGa₂O₄ by 3.0 Å and an atom of O in MoO₃ by 2.1 Å, and another search could end elsewhere.", "The crystals have begun to react or mix, and the values include that. These atoms have lost at least half of their shortest bonds to their own crystal, and are bonded to the other: 1 O of MoO₃ (from Mo to Ga).", "Alone, the slab of ZnGa₂O₄ has rearranged, moving an atom of Ga by 1.9 Å. Its bare levels are that slab's, and the work is measured against it."]}, "run_times": ["structure search with the learned potential PET-MAD and D3 (246 atoms): 1,542 s on 16 vCPUs (AMD EPYC).", "r²SCAN+rVV10 potentials and edges of a bulk crystal in our DFT code, 2 runs (14 to 16 atoms): 4 to 6 s each on 16 vCPUs (AMD EPYC).", "HSE06 band edges of a bulk crystal in our DFT code, 2 runs (14 to 16 atoms): 13 to 18 s each on 16 vCPUs (Intel Xeon).", "r²SCAN+rVV10 relaxation of a slab in our DFT code, 6 runs (120 to 246 atoms): 74 to 1,838 s each on 16 vCPUs (AMD EPYC, Intel Xeon).", "r²SCAN+rVV10 single point of a slab in our DFT code, 2 runs (246 atoms): 396 to 851 s each on 60 vCPUs (AMD EPYC, Intel Xeon).", "r²SCAN+rVV10 single point of a slab in our DFT code, 3 runs (120 to 126 atoms): 97 to 150 s each on 16 vCPUs (AMD EPYC, Intel Xeon)."]}